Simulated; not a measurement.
{"series": "Adsorption of oxidants on hydroxylated anatase TiO₂(001), with 4.7 terminal OH per nm²", "what_changes": "the oxidant", "about": "These values are gathered from the members' own records, and the series may have further members that aren't given here. A pair of members is compared in the methods that have both. The methods disagree on it if two put it in opposite orders, each by more than any stated margin, and it's otherwise too close to tell if one is within that margin. Signs are counted likewise. A percentage is null where the mean size is within the margin. Agreement between methods doesn't show that they're right.", "quantities": [{"quantity": "adsorption energy, in eV", "methods_and_checks": ["Plane-wave PAW DFT, with one adsorbate in a periodic slab's cell. A learned potential proposed the poses, r²SCAN+rVV10 relaxed the best, and the other functionals took its lowest structure, which they relaxed again on metals and left as it was elsewhere, so another form may be lower in them. Each value is for the lowest structure found in which the adsorbate stays whole, counted from the clean slab and the free adsorbate, and is negative for binding. A member that reacted in every start, or in effect in its lowest structure, is missing. Reactions weren't searched for and no barrier was calculated, so a member with no remark on a lower product may be only metastable too. Members can also differ in their cell, as each one's coverage shows, and unlike surfaces in their slab's thickness and in how fully they're ended."], "members": [{"member": "H2O", "note": "0.8 per nm²; hydrogen-bonded; its class is unchecked against measurements", "r²SCAN+rVV10": -0.71, "rev-vdW-DF2": -0.67, "RPBE-D3": -0.61, "HSE06-D3": -0.69, "ωB97M-V": -0.6}, {"member": "H2O2", "note": "0.8 per nm²; hydrogen-bonded; its class is unchecked against measurements", "r²SCAN+rVV10": -0.89, "rev-vdW-DF2": -0.81, "RPBE-D3": -0.68, "HSE06-D3": -0.83, "ωB97M-V": -0.73}, {"member": "O2", "note": "0.8 per nm²; no bond to the surface; its class is unchecked against measurements", "r²SCAN+rVV10": -0.17, "rev-vdW-DF2": -0.11, "RPBE-D3": -0.11, "HSE06-D3": -0.13, "ωB97M-V": -0.16}, {"member": "O3", "note": "0.8 per nm²; O bonded to the surface's Ti at 2.50 Å; its class is unchecked against measurements", "r²SCAN+rVV10": -0.41, "rev-vdW-DF2": -0.26, "RPBE-D3": -0.06, "HSE06-D3": -0.2, "ωB97M-V": -0.29}, {"member": "N2O", "note": "0.8 per nm²; hydrogen-bonded; its class is unchecked against measurements", "r²SCAN+rVV10": -0.37, "rev-vdW-DF2": -0.28, "RPBE-D3": -0.29, "HSE06-D3": -0.35, "ωB97M-V": -0.36}], "agreement": {"margin": 0.05, "all methods": {"on_each_member's_sign": {"agree": 5, "disagree": 0}, "on_each_pair's_order": {"agree": 8, "disagree": 0, "too_close_to_tell": 2}}, "rev-vdW-DF2 against r²SCAN+rVV10": {"on_each_member's_sign": {"agree": 5, "disagree": 0}, "on_each_pair's_order": {"agree": 9, "disagree": 0, "too_close_to_tell": 1}, "mean_difference": 0.084, "mean_absolute_difference_as_percent_of_the_mean_size": 16.5, "mean_absolute_difference_in_changes_between_members_as_percent_of_their_mean_size": 14.0}, "RPBE-D3 against r²SCAN+rVV10": {"on_each_member's_sign": {"agree": 5, "disagree": 0}, "on_each_pair's_order": {"agree": 8, "disagree": 0, "too_close_to_tell": 2}, "mean_difference": 0.16, "mean_absolute_difference_as_percent_of_the_mean_size": 31.4, "mean_absolute_difference_in_changes_between_members_as_percent_of_their_mean_size": 39.9}, "HSE06-D3 against r²SCAN+rVV10": {"on_each_member's_sign": {"agree": 5, "disagree": 0}, "on_each_pair's_order": {"agree": 9, "disagree": 0, "too_close_to_tell": 1}, "mean_difference": 0.07, "mean_absolute_difference_as_percent_of_the_mean_size": 13.7, "mean_absolute_difference_in_changes_between_members_as_percent_of_their_mean_size": 23.6}, "ωB97M-V against r²SCAN+rVV10": {"on_each_member's_sign": {"agree": 5, "disagree": 0}, "on_each_pair's_order": {"agree": 9, "disagree": 0, "too_close_to_tell": 1}, "mean_difference": 0.082, "mean_absolute_difference_as_percent_of_the_mean_size": 16.1, "mean_absolute_difference_in_changes_between_members_as_percent_of_their_mean_size": 23.0}}}]}